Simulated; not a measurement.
{"material": "Cmc2₁ SrBi₂Ta₂O₉(100) on I4₁/a BaWO₄(001)", "family": "junctions of semiconductors and insulators", "design": {"substrate": "BaWO4", "film": "SrBi2Ta2O9", "fit": 1}, "method": "One abrupt interface between two stoichiometric slabs in vacuum, at 0 K, with the film strained to the substrate. Indices are on the axes of each space group's standard setting. Each crystal was relaxed beforehand in r²SCAN+rVV10 in VASP. The learned potential PET-MAD ranked its faces and endings, and with D3 chose the arrangement, and but for magnetic metals and some other magnets set the film's thinning and inner displacements and each slab's far face, which DFT holds as they are. r²SCAN+rVV10 in our DFT code (PAW, 480 eV, dipole correction) relaxed up to 6 Å on each side of the interface, and the same atoms of each slab alone, for up to three pairs of endings. The values are those of the pair with the highest work of separation less the cost of its two cuts, which is the potential's less what the bare slabs gain in DFT. Band edges are those of the unstrained bulk crystals in HSE06, plus any spin–orbit shift from r²SCAN in VASP, lined up by the atoms' potentials in each slab's middle, and followed to the interface along any field there.", "check_against_measurements": {"summary": "The valence offsets were compared with published measurements on 103 pairs, whatever face was measured, and the conduction offsets on 40, many of them derived from measured gaps. They were 0.91 and 0.93 eV off (root mean square). Half of the valence offsets were within 0.38 eV, but 19 missed by over 1 eV, and the worst by 3.9 eV. Sorted afterwards, those with a face that is said to be made neutral by a partly filled plane, or with a warning of a field, did no better than predicting no change, and those with a gap of over 6 eV were about 1.2 eV off. The work and the dipole are unchecked. About a fifth of the library was added after this comparison: most of its magnets, ordered alloys and semimetals, every crystal of over 24 atoms, and those with Pr, Nd or a noble gas.", "properties": {"valence offset": {"bar": "missed, with a mean error in a change of 0.92 eV, against a bar of 0.35 and 1.76 for predicting no change", "least_change_taken_as_resolved": "0.95 eV"}, "conduction offset": {"bar": "missed, with a mean error in a change of 0.70 eV, against a bar of 0.35 and 1.42 for predicting no change", "least_change_taken_as_resolved": "0.95 eV"}}}, "known_limit": "Our DFT code often warns that a k-mesh, which is shifted off Γ, lacks the crystal's symmetry. For 107 bulk crystals with that warning, the HSE06 gaps were within 0.1 eV of VASP's. Its effect on the slabs is untested.", "warnings": ["Only those faces of SrBi₂Ta₂O₉ that have small cells were tried, so it may have one of lower energy.", "Nothing tests how far the two crystals would react in time, or whether this interface could be grown. Other faces, endings or oxygen contents can give very different values."], "caution": "Some of these results are doubtful; see the notes after them.", "substrate": {"formula": "BaWO4", "space_group": "I4_1/a", "lattice_lengths_A": [5.609, 5.609, 12.56], "face": "(001)", "cells_in_the_ending": 1, "outer_planes_before_relaxing": "O₂, BaW at 1.0 Å, O₂ at 2.0 Å", "on_the_relaxed_bare_face": "each element's outermost atom lies at a depth of 0.0 Å for O, 0.9 Å for Ba and 1.0 Å for W", "hse06_gap_eV": 6.22, "r2scan_rvv10_gap_without_spin_orbit_coupling_eV": 5.19, "spin_orbit_coupling_included": true, "bare_ionisation_energy_eV": 8.03, "bare_electron_affinity_eV": 1.81}, "film": {"formula": "SrBi2Ta2O9", "space_group": "Cmc2_1", "lattice_lengths_A": [24.755, 5.533, 5.518], "face": "(100)", "cells_in_the_ending": 1, "outer_planes_before_relaxing": "O₂, Bi₂ at 1.3 Å, O₂ at 2.3 Å (the cut goes through a plane of O₄, and leaves it partly filled, with O₂)", "on_the_relaxed_bare_face": "each element's outermost atom lies at a depth of 0.0 Å for O, 1.1 Å for Bi, 4.2 Å for Ta and 6.2 Å for Sr", "note": "The lattice lengths are the unstrained crystal's, and the bare levels the strained film's.", "hse06_gap_eV": 3.74, "r2scan_rvv10_gap_without_spin_orbit_coupling_eV": 2.9, "spin_orbit_coupling_included": true, "bare_ionisation_energy_eV": 8.65, "bare_electron_affinity_eV": 4.91}, "fit": "1 cell of SrBi₂Ta₂O₉(100) on 1 of BaWO₄(001), with [001] along [100], in 31.5 Å² and 92 atoms; the film is strained by +1.7% and +1.4% in the plane and −0.8% along its normal", "values": {"valence_offset_eV": 0.76, "conduction_offset_eV": -1.73, "work_of_separation_J_per_m2": 1.14, "shortest_distance_across_A": 2.48, "interface_dipole_eV": 1.38, "alignment": "straddling (type I), with the lower conduction edge in SrBi₂Ta₂O₉ and the higher valence edge in SrBi₂Ta₂O₉"}, "standard_errors": {}, "definitions": {"valence_offset_eV": "The film's valence edge less the substrate's.", "conduction_offset_eV": "The film's conduction edge less the substrate's.", "work_of_separation_J_per_m2": "The energy to part the interface into two relaxed slabs, with the film still strained.", "shortest_distance_across_A": "The shortest distance between an atom of the substrate and one of the film.", "interface_dipole_eV": "How far joining raises the film's levels against the substrate's, from where a common vacuum level puts them."}, "search": ["the learned potential PET-MAD, with D3's dispersion, relaxed 32 placings, and has a work of separation of 1.10 J/m² for this one", "BaWO₄ ends, before relaxing and in one cell of its face, in O₂, BaW at 1.0 Å, O₂ at 2.0 Å", "SrBi₂Ta₂O₉ ends, before relaxing and in one cell of its face, in O₂, Bi₂ at 1.3 Å, O₂ at 2.3 Å (the cut goes through a plane of O₄, and leaves it partly filled, with O₂)"], "other_endings": [], "bonding": "shortest distance across 2.48 Å (Bi–O, the film's atom first); contacts within 1.17 times their covalent radii and 0.7 Å of both atoms' shortest: Bi–O 3.2 per nm² at 2.48 Å, O–Ba 6.4 per nm² at 2.59–2.73 Å", "structure": {"cell_A": [[5.609, 0.0, 0.0], [0.0, 5.609, 0.0], [0.0, 0.0, 57.6]], "symbols": "O O Ba W O O O O Ba W O O O O Ba W O O O O Ba W O O O O Ba W O O O O Ba W O O O O Bi Bi O O Ta Ta O O O O Sr Sr O O O O O O Ta Ta O O Bi Bi O O O O Bi Bi O O Ta Ta O O O O Sr Sr O O O O Ta Ta O O O O Bi Bi O O", "substrate_atoms": 36, "positions_from_the_learned_potential_A": [[1.21, 3.6, 7.04], [4.38, 2.01, 7.04], [2.81, 5.61, 7.96], [5.61, 2.8, 8.04], [4.8, 4.11, 8.99], [0.81, 1.49, 8.98], [3.53, 1.51, 10.11], [2.08, 4.1, 10.11], [0.0, 0.0, 11.1], [2.81, 2.8, 11.1], [1.51, 2.09, 12.1], [4.1, 3.52, 12.1], [4.1, 0.72, 13.24], [1.51, 4.89, 13.24], [0.0, 2.8, 14.24], [2.8, 0.0, 14.24], [2.09, 1.3, 15.24], [3.52, 4.31, 15.24], [0.72, 4.31, 16.38], [4.89, 1.3, 16.38], [2.8, 2.8, 17.38], [0.0, 0.0, 17.38], [4.31, 4.89, 18.38], [1.3, 0.72, 18.38], [1.3, 3.52, 19.52], [4.31, 2.09, 19.52], [2.81, 0.02, 20.53], [0.0, 2.8, 20.51], [4.87, 4.06, 21.51], [0.68, 1.48, 21.51], [3.38, 1.42, 22.91], [2.09, 4.04, 22.6], [0.01, 5.51, 23.66], [2.66, 2.81, 23.75], [1.22, 2.36, 24.69], [3.85, 3.63, 24.83], [4.44, 3.36, 50.56], [1.63, 2.77, 50.56], [0.44, 3.99, 49.45], [3.24, 2.15, 49.44], [2.93, 3.9, 48.17], [0.12, 2.26, 48.16], [3.0, 4.46, 46.36], [0.2, 1.7, 46.36], [1.51, 0.24, 46.42], [4.32, 0.3, 46.41], [4.38, 3.11, 45.92], [1.57, 3.04, 45.93], [3.03, 1.66, 44.32], [0.23, 4.5, 44.31], [0.11, 1.44, 44.32], [2.89, 4.7, 44.32], [1.6, 3.01, 42.61], [4.39, 3.13, 42.62], [4.28, 0.33, 42.26], [1.47, 0.19, 42.23], [0.21, 1.68, 42.24], [3.02, 4.47, 42.25], [0.05, 2.03, 40.4], [2.89, 4.14, 40.4], [3.42, 1.91, 39.42], [0.61, 4.34, 39.39], [4.6, 0.38, 38.21], [1.79, 0.21, 38.21], [1.79, 3.01, 38.14], [4.6, 3.19, 38.14], [0.61, 1.53, 36.95], [3.41, 4.71, 36.93], [2.88, 1.33, 35.94], [0.05, 4.83, 35.94], [3.02, 1.67, 34.1], [0.21, 4.49, 34.1], [1.47, 2.99, 34.11], [4.28, 3.14, 34.09], [4.39, 0.32, 33.72], [1.6, 0.2, 33.74], [3.03, 4.47, 32.03], [0.23, 1.69, 32.03], [0.11, 4.24, 32.03], [2.89, 1.9, 32.03], [1.57, 0.23, 30.42], [4.37, 0.3, 30.41], [0.21, 4.5, 29.98], [3.01, 1.65, 29.97], [4.33, 3.1, 29.93], [1.52, 3.04, 29.93], [0.13, 5.05, 28.18], [2.89, 1.12, 28.17], [3.35, 4.86, 26.9], [0.58, 1.27, 26.98], [1.64, 5.48, 25.85], [4.49, 0.64, 25.88]], "relaxed_positions_A": [[1.21, 3.6, 7.04], [4.38, 2.01, 7.04], [2.81, 5.61, 7.96], [5.61, 2.8, 8.04], [4.8, 4.11, 8.99], [0.81, 1.49, 8.98], [3.53, 1.51, 10.11], [2.08, 4.1, 10.11], [0.0, 0.0, 11.1], [2.81, 2.8, 11.1], [1.51, 2.09, 12.1], [4.1, 3.52, 12.1], [4.1, 0.72, 13.24], [1.51, 4.89, 13.24], [0.0, 2.8, 14.24], [2.8, 0.0, 14.24], [2.09, 1.3, 15.24], [3.52, 4.31, 15.24], [0.72, 4.31, 16.38], [4.89, 1.3, 16.38], [2.8, 2.8, 17.38], [0.0, 0.0, 17.38], [4.31, 4.89, 18.38], [1.3, 0.72, 18.38], [1.3, 3.52, 19.52], [4.31, 2.09, 19.52], [2.81, 0.01, 20.54], [0.0, 2.79, 20.51], [4.86, 4.06, 21.52], [0.67, 1.48, 21.51], [3.38, 1.41, 22.9], [2.07, 4.02, 22.56], [0.02, 5.51, 23.66], [2.65, 2.81, 23.73], [1.21, 2.36, 24.68], [3.83, 3.63, 24.81], [4.45, 3.37, 50.54], [1.65, 2.78, 50.53], [0.45, 4.0, 49.43], [3.25, 2.17, 49.42], [2.94, 3.91, 48.14], [0.13, 2.27, 48.14], [3.02, 4.47, 46.34], [0.21, 1.71, 46.34], [1.53, 0.25, 46.39], [4.33, 0.31, 46.38], [4.39, 3.12, 45.9], [1.58, 3.05, 45.91], [3.04, 1.67, 44.29], [0.24, 4.51, 44.29], [0.12, 1.45, 44.29], [2.9, 4.72, 44.29], [1.61, 3.02, 42.59], [4.4, 3.14, 42.6], [4.3, 0.34, 42.23], [1.48, 0.2, 42.21], [0.22, 1.69, 42.22], [3.03, 4.49, 42.22], [0.06, 2.04, 40.38], [2.9, 4.15, 40.38], [3.43, 1.92, 39.39], [0.62, 4.35, 39.37], [4.61, 0.39, 38.18], [1.8, 0.22, 38.18], [1.8, 3.02, 38.12], [4.62, 3.2, 38.12], [0.62, 1.54, 36.93], [3.42, 4.72, 36.91], [2.9, 1.34, 35.92], [0.06, 4.84, 35.92], [3.03, 1.68, 34.08], [0.22, 4.5, 34.08], [1.48, 3.0, 34.08], [4.29, 3.15, 34.07], [4.4, 0.34, 33.7], [1.61, 0.21, 33.71], [3.04, 4.48, 32.01], [0.24, 1.7, 32.01], [0.12, 4.26, 32.01], [2.9, 1.91, 32.01], [1.59, 0.24, 30.39], [4.39, 0.32, 30.38], [0.22, 4.51, 29.96], [3.02, 1.66, 29.95], [4.33, 3.12, 29.9], [1.52, 3.04, 29.9], [0.14, 5.08, 28.16], [2.89, 1.12, 28.15], [3.36, 4.87, 26.89], [0.6, 1.29, 26.96], [1.67, 5.51, 25.84], [4.51, 0.64, 25.87]], "largest_force_eV_per_A": 0.011}, "notes_on_the_results": {"warnings": ["SrBi₂Ta₂O₉'s bare levels, and so the dipole, are those of its partly filled plane, and may be far from a real surface's. So may the line-up, where the crystals hardly bond."]}, "run_times": ["structure search with the learned potential PET-MAD and D3 (92 atoms): 228 s on 16 vCPUs (Intel Xeon).", "r²SCAN+rVV10 potentials and edges of a bulk crystal in our DFT code, 2 runs (12 to 28 atoms): 6 to 16 s each on 16 vCPUs (AMD EPYC).", "HSE06 band edges of a bulk crystal in our DFT code (12 atoms): 25 s on 16 vCPUs (Intel Xeon).", "HSE06 band edges of a bulk crystal in our DFT code (28 atoms): 33 s on 60 vCPUs (AMD EPYC).", "r²SCAN+rVV10 relaxation of a slab in our DFT code, 3 runs (36 to 92 atoms): 53 to 306 s each on 16 vCPUs (AMD EPYC, Intel Xeon).", "r²SCAN+rVV10 single point of a slab in our DFT code, 3 runs (36 to 92 atoms): 16 to 70 s each on 16 vCPUs (AMD EPYC, Intel Xeon)."]}